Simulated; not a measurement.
{"series": "A free film of polar orthorhombic (Pca2₁) ZrO2 with (111) faces, at its crystal's own lattice, with 4 × (H2O taken up) on each face of the cell, with 1 × (H⁺ taken off on the polarisation's positive face and H⁺ added on its negative one) in the cell", "what_changes": "the thickness", "about": "These values are gathered from the members' own records, and the series may have further members that aren't given here. A pair of members is compared in the methods that have both. The methods disagree on it if two put it in opposite orders, each by more than any stated margin, and it's otherwise too close to tell if one is within that margin. Signs are counted likewise. A percentage is null where the mean size is within the margin. Agreement between methods doesn't show that they're right.", "quantities": [{"quantity": "the mean surface energy of its two faces, against free H2O at 0 K, in J/m²", "methods_and_checks": ["Single points, in VASP unless another code is named, on r²SCAN+rVV10 structures that the learned potential PET-MAD searched, at 0 K with static nuclei. One-shot HSE06 is HSE06's energy and levels on r²SCAN+rVV10's orbitals, without self-consistency. It hasn't been checked against measurements. A search with twice the effort, from another seed, found a lower form, by over 0.02 J/m², in 3 of 34 films with an ending or moved ions that keep their phase. The largest gain was 0.09 J/m², or 8% of their mean surface energy. The records give the forms so found, but a film with no such start may have missed as much."], "members": [{"member": "2 layers", "note": "Its polar shift is only rough, and can be off by up to 40% of the crystal's. It's taken from its middle cations' bonded anions alone, as the film is too thin or too rearranged for their whole cages. Some of its molecules are on no cation, and its levels depend on how those are turned, so they aren't compared.", "r²SCAN+rVV10": -0.302, "r²SCAN": -0.325, "PBEsol": -0.399, "LDA": -0.716, "one-shot HSE06": -0.19, "HSE06": -0.197}, {"member": "3 layers", "note": "Some of its molecules are on no cation, and its levels depend on how those are turned, so they aren't compared.", "r²SCAN+rVV10": -0.324, "r²SCAN": -0.341, "PBEsol": -0.401, "LDA": -0.735, "one-shot HSE06": -0.184, "HSE06": -0.191}, {"member": "4 layers", "note": "Some of its molecules are on no cation, and its levels depend on how those are turned, so they aren't compared.", "r²SCAN+rVV10": -0.319, "r²SCAN": -0.337, "PBEsol": -0.398, "LDA": -0.733, "one-shot HSE06": -0.18}, {"member": "5 layers", "note": "Some of its molecules are on no cation, and its levels depend on how those are turned, so they aren't compared.", "r²SCAN+rVV10": -0.319, "r²SCAN": -0.338, "PBEsol": -0.399, "LDA": -0.732, "one-shot HSE06": -0.181}, {"member": "8 layers", "note": "Some of its molecules are on no cation, and its levels depend on how those are turned, so they aren't compared.", "r²SCAN+rVV10": -0.319, "r²SCAN": -0.338, "PBEsol": -0.4, "LDA": -0.734, "one-shot HSE06": -0.178}, {"member": "10 layers", "note": "The bare film that its change counts from is only metastable, 0.02 J/m² over one that has left the phase, in r²SCAN+rVV10. Some of its molecules are on no cation, and its levels depend on how those are turned, so they aren't compared.", "r²SCAN+rVV10": -0.319, "r²SCAN": -0.338, "PBEsol": -0.4, "LDA": -0.733, "one-shot HSE06": -0.179}], "agreement": {"margin": 0.02, "all methods": {"on_each_member's_sign": {"agree": 6, "disagree": 0}, "on_each_pair's_order": {"agree": 0, "disagree": 0, "too_close_to_tell": 15}}, "r²SCAN against r²SCAN+rVV10": {"on_each_member's_sign": {"agree": 6, "disagree": 0}, "on_each_pair's_order": {"agree": 0, "disagree": 0, "too_close_to_tell": 15}, "mean_difference": -0.0192, "mean_absolute_difference_as_percent_of_the_mean_size": 6.0, "mean_absolute_difference_in_changes_between_members_as_percent_of_their_mean_size": null}, "PBEsol against r²SCAN+rVV10": {"on_each_member's_sign": {"agree": 6, "disagree": 0}, "on_each_pair's_order": {"agree": 0, "disagree": 0, "too_close_to_tell": 15}, "mean_difference": -0.0825, "mean_absolute_difference_as_percent_of_the_mean_size": 26.0, "mean_absolute_difference_in_changes_between_members_as_percent_of_their_mean_size": null}, "LDA against r²SCAN+rVV10": {"on_each_member's_sign": {"agree": 6, "disagree": 0}, "on_each_pair's_order": {"agree": 0, "disagree": 0, "too_close_to_tell": 15}, "mean_difference": -0.413, "mean_absolute_difference_as_percent_of_the_mean_size": 130.4, "mean_absolute_difference_in_changes_between_members_as_percent_of_their_mean_size": null}, "one-shot HSE06 against r²SCAN+rVV10": {"on_each_member's_sign": {"agree": 6, "disagree": 0}, "on_each_pair's_order": {"agree": 0, "disagree": 0, "too_close_to_tell": 15}, "mean_difference": 0.135, "mean_absolute_difference_as_percent_of_the_mean_size": 42.6, "mean_absolute_difference_in_changes_between_members_as_percent_of_their_mean_size": null}, "HSE06 against r²SCAN+rVV10": {"on_each_member's_sign": {"agree": 2, "disagree": 0}, "on_each_pair's_order": {"agree": 0, "disagree": 0, "too_close_to_tell": 1}, "mean_difference": 0.119, "mean_absolute_difference_as_percent_of_the_mean_size": 38.0, "mean_absolute_difference_in_changes_between_members_as_percent_of_their_mean_size": 127.3}}}, {"quantity": "the film's energy over the compound's usual crystal, against free H2O at 0 K, in meV per cation", "methods_and_checks": ["Single points, in VASP unless another code is named, on r²SCAN+rVV10 structures that the learned potential PET-MAD searched, at 0 K with static nuclei. One-shot HSE06 is HSE06's energy and levels on r²SCAN+rVV10's orbitals, without self-consistency. It hasn't been checked against measurements. A search with twice the effort, from another seed, found a lower form, by over 0.02 J/m², in 3 of 34 films with an ending or moved ions that keep their phase. The largest gain was 0.09 J/m², or 8% of their mean surface energy. The records give the forms so found, but a film with no such start may have missed as much."], "members": [{"member": "2 layers", "note": "Its polar shift is only rough, and can be off by up to 40% of the crystal's. It's taken from its middle cations' bonded anions alone, as the film is too thin or too rearranged for their whole cages. Some of its molecules are on no cation, and its levels depend on how those are turned, so they aren't compared.", "r²SCAN+rVV10": -181.0, "r²SCAN": -182.3, "PBEsol": -232.4, "LDA": -471.0, "one-shot HSE06": -73.1, "HSE06": -78.1}, {"member": "3 layers", "note": "Some of its molecules are on no cation, and its levels depend on how those are turned, so they aren't compared.", "r²SCAN+rVV10": -119.3, "r²SCAN": -112.1, "PBEsol": -138.4, "LDA": -309.6, "one-shot HSE06": -25.2, "HSE06": -28.2}, {"member": "4 layers", "note": "Some of its molecules are on no cation, and its levels depend on how those are turned, so they aren't compared.", "r²SCAN+rVV10": -79.1, "r²SCAN": -70.4, "PBEsol": -89.9, "LDA": -221.7, "one-shot HSE06": -1.9}, {"member": "5 layers", "note": "Some of its molecules are on no cation, and its levels depend on how those are turned, so they aren't compared.", "r²SCAN+rVV10": -56.4, "r²SCAN": -46.6, "PBEsol": -61.6, "LDA": -169.0, "one-shot HSE06": 10.8}, {"member": "8 layers", "note": "Some of its molecules are on no cation, and its levels depend on how those are turned, so they aren't compared.", "r²SCAN+rVV10": -22.2, "r²SCAN": -10.4, "PBEsol": -19.0, "LDA": -90.8, "one-shot HSE06": 30.5}, {"member": "10 layers", "note": "The bare film that its change counts from is only metastable, 0.02 J/m² over one that has left the phase, in r²SCAN+rVV10. Some of its molecules are on no cation, and its levels depend on how those are turned, so they aren't compared.", "r²SCAN+rVV10": -10.8, "r²SCAN": 1.7, "PBEsol": -4.8, "LDA": -64.6, "one-shot HSE06": 36.8}], "agreement": {"margin": 3.0, "all methods": {"on_each_member's_sign": {"agree": 2, "disagree": 3, "too_close_to_tell": 1}, "on_each_pair's_order": {"agree": 15, "disagree": 0}}, "r²SCAN against r²SCAN+rVV10": {"on_each_member's_sign": {"agree": 5, "disagree": 0, "too_close_to_tell": 1}, "on_each_pair's_order": {"agree": 15, "disagree": 0}, "mean_difference": 8.12, "mean_absolute_difference_as_percent_of_the_mean_size": 10.9, "mean_absolute_difference_in_changes_between_members_as_percent_of_their_mean_size": 7.2}, "PBEsol against r²SCAN+rVV10": {"on_each_member's_sign": {"agree": 6, "disagree": 0}, "on_each_pair's_order": {"agree": 15, "disagree": 0}, "mean_difference": -12.9, "mean_absolute_difference_as_percent_of_the_mean_size": 20.4, "mean_absolute_difference_in_changes_between_members_as_percent_of_their_mean_size": 30.9}, "LDA against r²SCAN+rVV10": {"on_each_member's_sign": {"agree": 6, "disagree": 0}, "on_each_pair's_order": {"agree": 15, "disagree": 0}, "mean_difference": -143.0, "mean_absolute_difference_as_percent_of_the_mean_size": 183.0, "mean_absolute_difference_in_changes_between_members_as_percent_of_their_mean_size": 135.3}, "one-shot HSE06 against r²SCAN+rVV10": {"on_each_member's_sign": {"agree": 2, "disagree": 3, "too_close_to_tell": 1}, "on_each_pair's_order": {"agree": 15, "disagree": 0}, "mean_difference": 74.5, "mean_absolute_difference_as_percent_of_the_mean_size": 95.3, "mean_absolute_difference_in_changes_between_members_as_percent_of_their_mean_size": 37.4}, "HSE06 against r²SCAN+rVV10": {"on_each_member's_sign": {"agree": 2, "disagree": 0}, "on_each_pair's_order": {"agree": 1, "disagree": 0}, "mean_difference": 97.0, "mean_absolute_difference_as_percent_of_the_mean_size": 64.6, "mean_absolute_difference_in_changes_between_members_as_percent_of_their_mean_size": 19.1}}}, {"quantity": "the energy of the change from the bare film, against free H2O at 0 K, in eV for the whole cell", "methods_and_checks": ["Single points, in VASP unless another code is named, on r²SCAN+rVV10 structures that the learned potential PET-MAD searched, at 0 K with static nuclei. One-shot HSE06 is HSE06's energy and levels on r²SCAN+rVV10's orbitals, without self-consistency. It hasn't been checked against measurements. A search with twice the effort, from another seed, found a lower form, by over 0.02 J/m², in 3 of 34 films with an ending or moved ions that keep their phase. The largest gain was 0.09 J/m², or 8% of their mean surface energy. The records give the forms so found, but a film with no such start may have missed as much."], "members": [{"member": "2 layers", "note": "Its polar shift is only rough, and can be off by up to 40% of the crystal's. It's taken from its middle cations' bonded anions alone, as the film is too thin or too rearranged for their whole cages. Some of its molecules are on no cation, and its levels depend on how those are turned, so they aren't compared.", "r²SCAN+rVV10": -10.022, "r²SCAN": -8.885, "PBEsol": -8.964, "LDA": -12.135, "one-shot HSE06": -7.549, "HSE06": -7.585}, {"member": "3 layers", "note": "Some of its molecules are on no cation, and its levels depend on how those are turned, so they aren't compared.", "r²SCAN+rVV10": -10.538, "r²SCAN": -9.327, "PBEsol": -9.327, "LDA": -12.542, "one-shot HSE06": -7.863, "HSE06": -7.895}, {"member": "4 layers", "note": "Some of its molecules are on no cation, and its levels depend on how those are turned, so they aren't compared.", "r²SCAN+rVV10": -10.712, "r²SCAN": -9.461, "PBEsol": -9.481, "LDA": -12.778, "one-shot HSE06": -7.991}, {"member": "5 layers", "note": "Some of its molecules are on no cation, and its levels depend on how those are turned, so they aren't compared.", "r²SCAN+rVV10": -10.898, "r²SCAN": -9.634, "PBEsol": -9.652, "LDA": -12.945, "one-shot HSE06": -8.146}, {"member": "8 layers", "note": "Some of its molecules are on no cation, and its levels depend on how those are turned, so they aren't compared.", "r²SCAN+rVV10": -11.424, "r²SCAN": -10.11, "PBEsol": -10.15, "LDA": -13.484, "one-shot HSE06": -8.562}, {"member": "10 layers", "note": "The bare film that its change counts from is only metastable, 0.02 J/m² over one that has left the phase, in r²SCAN+rVV10. Some of its molecules are on no cation, and its levels depend on how those are turned, so they aren't compared.", "r²SCAN+rVV10": -11.78, "r²SCAN": -10.432, "PBEsol": -10.492, "LDA": -13.857, "one-shot HSE06": -8.865}], "agreement": {"margin": 0.03, "all methods": {"on_each_member's_sign": {"agree": 6, "disagree": 0}, "on_each_pair's_order": {"agree": 15, "disagree": 0}}, "r²SCAN against r²SCAN+rVV10": {"on_each_member's_sign": {"agree": 6, "disagree": 0}, "on_each_pair's_order": {"agree": 15, "disagree": 0}, "mean_difference": 1.25, "mean_absolute_difference_as_percent_of_the_mean_size": 11.5, "mean_absolute_difference_in_changes_between_members_as_percent_of_their_mean_size": 11.8}, "PBEsol against r²SCAN+rVV10": {"on_each_member's_sign": {"agree": 6, "disagree": 0}, "on_each_pair's_order": {"agree": 15, "disagree": 0}, "mean_difference": 1.22, "mean_absolute_difference_as_percent_of_the_mean_size": 11.2, "mean_absolute_difference_in_changes_between_members_as_percent_of_their_mean_size": 11.6}, "LDA against r²SCAN+rVV10": {"on_each_member's_sign": {"agree": 6, "disagree": 0}, "on_each_pair's_order": {"agree": 15, "disagree": 0}, "mean_difference": -2.06, "mean_absolute_difference_as_percent_of_the_mean_size": 18.9, "mean_absolute_difference_in_changes_between_members_as_percent_of_their_mean_size": 5.5}, "one-shot HSE06 against r²SCAN+rVV10": {"on_each_member's_sign": {"agree": 6, "disagree": 0}, "on_each_pair's_order": {"agree": 15, "disagree": 0}, "mean_difference": 2.73, "mean_absolute_difference_as_percent_of_the_mean_size": 25.1, "mean_absolute_difference_in_changes_between_members_as_percent_of_their_mean_size": 24.1}, "HSE06 against r²SCAN+rVV10": {"on_each_member's_sign": {"agree": 2, "disagree": 0}, "on_each_pair's_order": {"agree": 1, "disagree": 0}, "mean_difference": 2.54, "mean_absolute_difference_as_percent_of_the_mean_size": 24.7, "mean_absolute_difference_in_changes_between_members_as_percent_of_their_mean_size": 39.9}}}, {"quantity": "the mean surface stress, in N/m", "methods_and_checks": ["Single points, in VASP unless another code is named, on r²SCAN+rVV10 structures that the learned potential PET-MAD searched, at 0 K with static nuclei. One-shot HSE06 is HSE06's energy and levels on r²SCAN+rVV10's orbitals, without self-consistency. It hasn't been checked against measurements. A search with twice the effort, from another seed, found a lower form, by over 0.02 J/m², in 3 of 34 films with an ending or moved ions that keep their phase. The largest gain was 0.09 J/m², or 8% of their mean surface energy. The records give the forms so found, but a film with no such start may have missed as much."], "members": [{"member": "2 layers", "note": "Its polar shift is only rough, and can be off by up to 40% of the crystal's. It's taken from its middle cations' bonded anions alone, as the film is too thin or too rearranged for their whole cages. Some of its molecules are on no cation, and its levels depend on how those are turned, so they aren't compared.", "r²SCAN+rVV10": 0.74}, {"member": "3 layers", "note": "Some of its molecules are on no cation, and its levels depend on how those are turned, so they aren't compared.", "r²SCAN+rVV10": 0.87}, {"member": "4 layers", "note": "Some of its molecules are on no cation, and its levels depend on how those are turned, so they aren't compared.", "r²SCAN+rVV10": 0.85}, {"member": "5 layers", "note": "Some of its molecules are on no cation, and its levels depend on how those are turned, so they aren't compared.", "r²SCAN+rVV10": 0.92}, {"member": "8 layers", "note": "Some of its molecules are on no cation, and its levels depend on how those are turned, so they aren't compared.", "r²SCAN+rVV10": 0.95}, {"member": "10 layers", "note": "The bare film that its change counts from is only metastable, 0.02 J/m² over one that has left the phase, in r²SCAN+rVV10. Some of its molecules are on no cation, and its levels depend on how those are turned, so they aren't compared.", "r²SCAN+rVV10": 1.01}]}, {"quantity": "the polar shift in the film's middle, as a percentage of the crystal's", "methods_and_checks": ["Single points, in VASP unless another code is named, on r²SCAN+rVV10 structures that the learned potential PET-MAD searched, at 0 K with static nuclei. One-shot HSE06 is HSE06's energy and levels on r²SCAN+rVV10's orbitals, without self-consistency. It hasn't been checked against measurements. A search with twice the effort, from another seed, found a lower form, by over 0.02 J/m², in 3 of 34 films with an ending or moved ions that keep their phase. The largest gain was 0.09 J/m², or 8% of their mean surface energy. The records give the forms so found, but a film with no such start may have missed as much. With hydrogen on the faces, the levels depend on which of several nearly tied arrangements is lowest. In 33 of our first 94 watered films with several forms, those within 0.1 eV of each other differed by over 0.5 eV in the vacuum's step, and by up to 1.9 eV, or 30% of an ionisation energy."], "members": [{"member": "2 layers", "note": "Its polar shift is only rough, and can be off by up to 40% of the crystal's. It's taken from its middle cations' bonded anions alone, as the film is too thin or too rearranged for their whole cages. Some of its molecules are on no cation, and its levels depend on how those are turned, so they aren't compared."}, {"member": "3 layers", "note": "Some of its molecules are on no cation, and its levels depend on how those are turned, so they aren't compared.", "r²SCAN+rVV10": 112.0}, {"member": "4 layers", "note": "Some of its molecules are on no cation, and its levels depend on how those are turned, so they aren't compared.", "r²SCAN+rVV10": 108.0}, {"member": "5 layers", "note": "Some of its molecules are on no cation, and its levels depend on how those are turned, so they aren't compared.", "r²SCAN+rVV10": 104.0}, {"member": "8 layers", "note": "Some of its molecules are on no cation, and its levels depend on how those are turned, so they aren't compared.", "r²SCAN+rVV10": 104.0}, {"member": "10 layers", "note": "The bare film that its change counts from is only metastable, 0.02 J/m² over one that has left the phase, in r²SCAN+rVV10. Some of its molecules are on no cation, and its levels depend on how those are turned, so they aren't compared.", "r²SCAN+rVV10": 103.0}]}]}